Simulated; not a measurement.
{"material": "C2/c Ba₂ZnO₃(001) on Fm-3m NiO(100)", "family": "junctions of semiconductors and insulators", "design": {"substrate": "NiO", "film": "Ba2ZnO3", "fit": 1}, "method": "One abrupt interface between two stoichiometric slabs in vacuum, at 0 K, with the film strained to the substrate. Indices are on the axes of each space group's standard setting. Each crystal was relaxed beforehand in r²SCAN+rVV10 in VASP. The learned potential PET-MAD ranked its faces and endings, and with D3 chose the arrangement, and but for magnetic metals and some other magnets set the film's thinning and inner displacements and each slab's far face, which DFT holds as they are. r²SCAN+rVV10 in our DFT code (PAW, 480 eV, dipole correction) relaxed up to 6 Å on each side of the interface, and the same atoms of each slab alone, for up to three pairs of endings. The values are those of the pair with the highest work of separation less the cost of its two cuts, which is the potential's less what the bare slabs gain in DFT. Band edges are those of the unstrained bulk crystals in HSE06, plus any spin–orbit shift from r²SCAN in VASP, lined up by the atoms' potentials in each slab's middle, and followed to the interface along any field there.", "check_against_measurements": {"summary": "The valence offsets were compared with published measurements on 103 pairs, whatever face was measured, and the conduction offsets on 40, many of them derived from measured gaps. They were 0.91 and 0.93 eV off (root mean square). Half of the valence offsets were within 0.38 eV, but 19 missed by over 1 eV, and the worst by 3.9 eV. Sorted afterwards, those with a face that is said to be made neutral by a partly filled plane, or with a warning of a field, did no better than predicting no change, and those with a gap of over 6 eV were about 1.2 eV off. The work and the dipole are unchecked. About a fifth of the library was added after this comparison: most of its magnets, ordered alloys and semimetals, every crystal of over 24 atoms, and those with Pr, Nd or a noble gas.", "properties": {"valence offset": {"bar": "missed, with a mean error in a change of 0.92 eV, against a bar of 0.35 and 1.76 for predicting no change", "least_change_taken_as_resolved": "0.95 eV"}, "conduction offset": {"bar": "missed, with a mean error in a change of 0.70 eV, against a bar of 0.35 and 1.42 for predicting no change", "least_change_taken_as_resolved": "0.95 eV"}}}, "known_limit": "Our DFT code often warns that a k-mesh, which is shifted off Γ, lacks the crystal's symmetry. For 107 bulk crystals with that warning, the HSE06 gaps were within 0.1 eV of VASP's. Its effect on the slabs is untested.", "warnings": ["HSE06 can miss a magnet's gap by over 1 eV. It makes those of iron(III)'s and chromium(III)'s oxides too wide, and those of manganese(II)'s compounds too narrow.", "Nothing tests how far the two crystals would react in time, or whether this interface could be grown. Other faces, endings or oxygen contents can give very different values."], "substrate": {"formula": "NiO", "space_group": "Fm-3m", "lattice_lengths_A": [4.149, 4.149, 4.149], "face": "(100)", "cells_in_the_ending": 1, "outer_planes_before_relaxing": "Ni₂O₂, Ni₂O₂ at 2.1 Å", "on_the_relaxed_bare_face": "each element's outermost atom lies at a depth of 0.0 Å for O and 0.0 Å for Ni", "space_group_note": "The group is that without the spins. The cell was relaxed in a magnetic order of lower symmetry.", "hse06_gap_eV": 4.63, "r2scan_rvv10_gap_without_spin_orbit_coupling_eV": 2.4, "spin_orbit_coupling_included": false, "bare_ionisation_energy_eV": 6.07, "bare_electron_affinity_eV": 1.44}, "film": {"formula": "Ba2ZnO3", "space_group": "C2/c", "lattice_lengths_A": [5.803, 11.328, 12.557], "face": "(001)", "cells_in_the_ending": 1, "outer_planes_before_relaxing": "O, Ba at 0.5 Å, BaO at 1.4 Å, Zn at 1.6 Å", "on_the_relaxed_bare_face": "each element's outermost atom lies at a depth of 0.0 Å for O, 0.3 Å for Ba and 1.2 Å for Zn", "note": "The lattice lengths are the unstrained crystal's, and the bare levels the strained film's.", "hse06_gap_eV": 4.47, "r2scan_rvv10_gap_without_spin_orbit_coupling_eV": 3.44, "spin_orbit_coupling_included": true, "bare_ionisation_energy_eV": 5.12, "bare_electron_affinity_eV": 0.66}, "fit": "1 cell of Ba₂ZnO₃(001) on 2 of NiO(100), with [100] along [011], in 34.4 Å² and 108 atoms; the film is strained by +3.5% and +1.2% in the plane and −1.7% along its normal", "values": {"valence_offset_eV": -0.26, "conduction_offset_eV": -0.41, "work_of_separation_J_per_m2": 1.02, "shortest_distance_across_A": 1.99, "interface_dipole_eV": -1.2, "alignment": "staggered (type II), with the lower conduction edge in Ba₂ZnO₃ and the higher valence edge in NiO"}, "standard_errors": {}, "definitions": {"valence_offset_eV": "The film's valence edge less the substrate's.", "conduction_offset_eV": "The film's conduction edge less the substrate's.", "work_of_separation_J_per_m2": "The energy to part the interface into two relaxed slabs, with the film still strained.", "shortest_distance_across_A": "The shortest distance between an atom of the substrate and one of the film.", "interface_dipole_eV": "How far joining raises the film's levels against the substrate's, from where a common vacuum level puts them."}, "search": ["the learned potential PET-MAD, with D3's dispersion, relaxed 32 placings, and has a work of separation of 0.91 J/m² for this one", "NiO ends, before relaxing and in one cell of its face, in Ni₂O₂, Ni₂O₂ at 2.1 Å", "Ba₂ZnO₃ ends, before relaxing and in one cell of its face, in O, Ba at 0.5 Å, BaO at 1.4 Å, Zn at 1.6 Å", "the potential has no spin, and was given Mg in place of Ni"], "other_endings": [], "bonding": "shortest distance across 1.99 Å (O–Ni, the film's atom first); contacts within 1.17 times their covalent radii and 0.7 Å of both atoms' shortest: O–Ni 2.9 per nm² at 1.99 Å, Ba–Ni 5.8 per nm² at 2.89–3.70 Å, Ba–O 5.8 per nm² at 3.10–3.26 Å", "magnetism": ["bulk NiO is antiferromagnetic, with 1.6 µB on Ni, which came lowest from 3 collinear starts in VASP's r²SCAN before it was relaxed, by 170 meV for each magnetic atom; longer and non-collinear orders weren't tried, and the real crystal's may differ", "in our DFT code's spheres, which differ from VASP's, its magnetic atoms nearest the interface have 1.5 to 1.6 µB on Ni, against 1.6 µB on Ni at the bare face; inside the slab they have 1.6 µB on Ni", "NiO's cells are counted as magnetic ones, and its slab's moments needn't cancel", "with spins started as in the bulk, the joined cell has 0.0 µB, and its parts 0.0"], "moments_of_the_structures_atoms_bohr_magnetons": [1.56, 0.06, -1.56, -0.06, 1.58, -0.03, -1.58, 0.03, 1.56, -0.0, -1.56, 0.0, 1.57, -0.0, -1.57, 0.0, 1.57, -0.0, -1.57, 0.0, 1.57, -0.0, -1.57, -0.0, 1.57, -0.0, -1.56, 0.0, 1.57, 0.05, -1.57, 0.03, 1.55, -0.05, -1.58, 0.05, 1.56, 0.06, -1.56, -0.06, 1.58, -0.03, -1.58, 0.03, 1.56, -0.0, -1.56, 0.0, 1.57, -0.0, -1.57, 0.0, 1.57, -0.0, -1.57, 0.0, 1.57, 0.0, -1.57, -0.0, 1.55, -0.0, -1.56, 0.0, 1.57, 0.03, -1.57, -0.05, 1.52, -0.06, -1.48, 0.04, 0.0, 0.0, 0.0, -0.0, -0.0, 0.0, 0.0, 0.0, -0.0, 0.0, 0.0, 0.0, 0.0, -0.0, 0.0, 0.0, 0.0, 0.0, 0.0, 0.0, -0.0, 0.0, 0.0, 0.0, -0.0, 0.0, 0.0, 0.0, -0.0, -0.0, -0.0, -0.0, -0.0, 0.01, -0.01, -0.06], "structure": {"cell_A": [[-5.873, 0.0, 0.0], [-2.936, -5.862, 0.0], [0.0, 0.0, 50.4]], "symbols": "Ni O Ni O Ni O Ni O Ni O Ni O Ni O Ni O Ni O Ni O Ni O Ni O Ni O Ni O Ni O Ni O Ni O Ni O Ni O Ni O Ni O Ni O Ni O Ni O Ni O Ni O Ni O Ni O Ni O Ni O Ni O Ni O Ni O Ni O Ni O Ni O O Ba O Ba Zn O O Zn Ba O Ba O O Ba O Ba Zn O O Zn Ba O Ba O O Ba O Ba Zn O O Zn Ba O Ba O", "substrate_atoms": 72, "positions_from_the_learned_potential_A": [[-5.88, -0.02, 7.02], [-4.41, -4.42, 7.01], [-5.88, -2.96, 7.02], [-4.41, -1.49, 7.01], [-4.41, -4.42, 9.12], [-5.88, -2.96, 9.14], [-4.41, -1.49, 9.12], [-5.87, -0.02, 9.14], [-5.87, -2.96, 11.22], [-4.41, -1.49, 11.24], [-5.87, -0.02, 11.22], [-4.41, -4.42, 11.24], [-4.4, -1.49, 13.33], [-5.87, -0.03, 13.33], [-4.4, -4.42, 13.33], [-5.87, -2.96, 13.33], [-5.87, -0.02, 15.41], [-4.4, -4.42, 15.41], [-5.87, -2.95, 15.41], [-4.4, -1.49, 15.41], [-4.4, -4.41, 17.48], [-5.87, -2.95, 17.48], [-4.4, -1.48, 17.48], [-5.87, -0.02, 17.48], [-5.87, -2.95, 19.59], [-4.4, -1.48, 19.57], [-5.87, -0.01, 19.59], [-4.4, -4.42, 19.57], [-4.42, -1.5, 21.71], [-5.87, -0.01, 21.68], [-4.43, -4.4, 21.71], [-5.87, -2.95, 21.64], [-5.88, -5.86, 23.83], [-4.36, -4.42, 23.87], [-5.91, -2.95, 24.21], [-4.38, -1.49, 23.84], [-2.94, -0.02, 7.02], [-7.34, -4.42, 7.01], [-2.94, -2.96, 7.02], [-1.47, -1.49, 7.01], [-7.34, -4.42, 9.12], [-2.94, -2.96, 9.14], [-1.47, -1.49, 9.12], [-2.94, -0.02, 9.14], [-2.94, -2.96, 11.22], [-1.47, -1.49, 11.24], [-2.94, -0.02, 11.22], [-7.34, -4.42, 11.24], [-1.47, -1.49, 13.33], [-2.94, -0.03, 13.33], [-7.34, -4.42, 13.33], [-2.94, -2.96, 13.33], [-2.94, -0.02, 15.41], [-7.34, -4.42, 15.41], [-2.94, -2.95, 15.41], [-1.47, -1.49, 15.41], [-7.34, -4.41, 17.48], [-2.94, -2.95, 17.48], [-1.47, -1.48, 17.48], [-2.94, -0.02, 17.48], [-2.94, -2.95, 19.59], [-1.47, -1.48, 19.57], [-2.93, -0.02, 19.59], [-7.34, -4.42, 19.57], [-1.45, -1.49, 21.7], [-2.93, -0.02, 21.69], [-7.31, -4.4, 21.7], [-2.94, -2.95, 21.65], [-5.86, -0.03, 23.74], [-7.36, -4.42, 23.8], [-2.92, -2.95, 23.63], [-1.49, -1.46, 23.83], [-2.71, -2.79, 43.39], [-5.16, -2.7, 43.09], [-4.9, -0.28, 42.3], [-2.31, -0.68, 42.12], [-2.32, -4.19, 42.14], [-3.99, -4.18, 41.02], [-6.87, -3.08, 40.99], [-5.6, -4.16, 39.91], [-5.57, -0.69, 39.74], [-2.93, -0.28, 39.54], [-2.66, -2.96, 38.85], [-5.44, -3.04, 38.28], [-2.78, -5.29, 37.5], [-5.57, -5.4, 36.97], [-2.35, -2.22, 36.24], [-5.61, -1.77, 36.01], [-2.65, -4.17, 35.88], [-4.3, -4.16, 34.81], [-7.23, -5.25, 34.81], [-5.95, -4.17, 33.74], [-2.98, -1.77, 33.61], [-6.24, -2.22, 33.38], [-3.02, -5.4, 32.66], [-5.82, -5.29, 32.11], [-3.16, -3.04, 31.34], [-5.91, -2.95, 30.8], [-5.66, -0.28, 30.05], [-3.03, -0.68, 29.91], [-2.97, -4.16, 29.72], [-4.58, -4.18, 28.58], [-1.69, -3.07, 28.65], [-6.28, -4.22, 27.5], [-0.42, -0.66, 27.5], [-3.67, -0.29, 27.31], [-3.39, -2.72, 26.65], [-5.94, -2.84, 26.18]], "relaxed_positions_A": [[-5.88, -0.02, 7.02], [-4.41, -4.42, 7.01], [-5.88, -2.96, 7.02], [-4.41, -1.49, 7.01], [-4.41, -4.42, 9.12], [-5.88, -2.96, 9.14], [-4.41, -1.49, 9.12], [-5.87, -0.02, 9.14], [-5.87, -2.96, 11.22], [-4.41, -1.49, 11.24], [-5.87, -0.02, 11.22], [-4.41, -4.42, 11.24], [-4.4, -1.49, 13.33], [-5.87, -0.03, 13.33], [-4.4, -4.42, 13.33], [-5.87, -2.96, 13.33], [-5.87, -0.02, 15.41], [-4.4, -4.42, 15.41], [-5.87, -2.95, 15.41], [-4.4, -1.49, 15.41], [-4.4, -4.41, 17.48], [-5.87, -2.95, 17.48], [-4.4, -1.48, 17.48], [-5.87, -0.02, 17.48], [-5.87, -2.94, 19.58], [-4.4, -1.48, 19.57], [-5.87, -0.01, 19.57], [-4.41, -4.41, 19.57], [-4.42, -1.48, 21.68], [-5.87, -0.01, 21.65], [-4.42, -4.4, 21.69], [-5.87, -2.94, 21.67], [-5.88, -5.83, 23.74], [-4.35, -4.41, 23.79], [-5.89, -2.94, 24.02], [-4.36, -1.46, 23.75], [-2.94, -0.02, 7.02], [-7.34, -4.42, 7.01], [-2.94, -2.96, 7.02], [-1.47, -1.49, 7.01], [-7.34, -4.42, 9.12], [-2.94, -2.96, 9.14], [-1.47, -1.49, 9.12], [-2.94, -0.02, 9.14], [-2.94, -2.96, 11.22], [-1.47, -1.49, 11.24], [-2.94, -0.02, 11.22], [-7.34, -4.42, 11.24], [-1.47, -1.49, 13.33], [-2.94, -0.03, 13.33], [-7.34, -4.42, 13.33], [-2.94, -2.96, 13.33], [-2.94, -0.02, 15.41], [-7.34, -4.42, 15.41], [-2.94, -2.95, 15.41], [-1.47, -1.49, 15.41], [-7.34, -4.41, 17.48], [-2.94, -2.95, 17.48], [-1.47, -1.48, 17.48], [-2.94, -0.02, 17.48], [-2.94, -2.94, 19.56], [-1.47, -1.48, 19.57], [-2.93, -0.02, 19.58], [-7.34, -4.41, 19.57], [-1.45, -1.48, 21.67], [-2.93, -0.01, 21.67], [-7.32, -4.4, 21.66], [-2.94, -2.95, 21.6], [-5.86, -0.01, 23.68], [-7.38, -4.41, 23.73], [-2.9, -2.93, 23.57], [-1.5, -1.44, 23.75], [-2.7, -2.77, 43.24], [-5.15, -2.69, 42.93], [-4.89, -0.27, 42.15], [-2.3, -0.66, 41.96], [-2.31, -4.18, 41.98], [-3.98, -4.17, 40.87], [-6.86, -3.06, 40.83], [-5.6, -4.15, 39.76], [-5.56, -0.67, 39.58], [-2.92, -0.26, 39.39], [-2.66, -2.94, 38.7], [-5.43, -3.03, 38.12], [-2.77, -5.27, 37.35], [-5.57, -5.38, 36.81], [-2.34, -2.21, 36.09], [-5.6, -1.76, 35.86], [-2.64, -4.15, 35.73], [-4.29, -4.15, 34.65], [-7.22, -5.24, 34.66], [-5.94, -4.15, 33.59], [-2.97, -1.76, 33.45], [-6.23, -2.21, 33.23], [-3.01, -5.38, 32.5], [-5.81, -5.27, 31.96], [-3.15, -3.03, 31.19], [-5.91, -2.95, 30.62], [-5.68, -0.28, 29.92], [-3.01, -0.69, 29.74], [-2.98, -4.17, 29.56], [-4.6, -4.18, 28.44], [-1.69, -3.08, 28.48], [-6.28, -4.23, 27.33], [-0.4, -0.66, 27.31], [-3.68, -0.3, 27.21], [-3.39, -2.73, 26.41], [-5.96, -2.85, 26.01]], "largest_force_eV_per_A": 0.053}, "run_times": ["structure search with the learned potential PET-MAD and D3 (108 atoms): 222 s on 16 vCPUs (AMD EPYC).", "r²SCAN+rVV10 potentials and edges of a bulk crystal in our DFT code, 2 runs (4 to 24 atoms): 7 to 14 s each on 16 vCPUs (AMD EPYC).", "HSE06 band edges of a bulk crystal in our DFT code (4 atoms): 9 s on 16 vCPUs (AMD EPYC).", "HSE06 band edges of a bulk crystal in our DFT code (24 atoms): 9 s on 60 vCPUs (AMD EPYC).", "r²SCAN+rVV10 relaxation of a slab in our DFT code, 4 runs (36 to 108 atoms): 139 to 3,665 s each on 16 vCPUs (AMD EPYC, Intel Xeon).", "r²SCAN+rVV10 single point of a slab in our DFT code, 3 runs (36 to 108 atoms): 19 to 217 s each on 16 vCPUs (AMD EPYC, Intel Xeon)."]}